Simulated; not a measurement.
{"property": "local vibrational modes of a defect", "host": "wurtzite ZnO", "formula": "ZnO", "defect": "N on a site of O", "symbol": "N_O", "charge": "0", "space_group_of_the_host": "P6_3mc", "series": ["Local modes of an atom on a site of O in wurtzite ZnO", "Local modes of N_O in wurtzite ZnO, by charge", "Local modes of N_O(0) across hosts"], "method": "Every value is calculated by DFT, and not measured, in the plane-wave PAW program VASP 6.6.1, and is in the meta-GGA r²SCAN unless it's under another method's name. The cell has 72 sites, on the lattice of r²SCAN in our DFT code, with one mean-value k-point, a cutoff of 500 eV and the PAW files N_GW_new, O_GW_new and Zn_GW. Each run began with a rough one in PBEsol. The form and spin that it starts from were the lowest at this charge in HSE06, in a search of many sites, shapes and spins in our DFT code, on an earlier build, in which this charge is stable for some Fermi levels. That leaves out states whose carrier spreads into the host's bands. Such a search misses a lower form in about 4% of cases. r²SCAN relaxed that start, and moved the light atom (N#1) by ±0.02 Å along three axes. The other force constants began as the perfect supercell's in r²SCAN, with guessed springs for new bonds. Those that a local mode needs were then calculated, by further moves along it, until at least 95% of it lay along calculated moves. That analysis is by our own code. To compare methods, the screened hybrid HSE06 and the GGAs PBEsol and RPBE were each set to relax the defect in that cell, and to move one light atom there along its stiffest axis. All keep that one lattice. Each method's own would change its values. There is no dispersion term, spin–orbit coupling, temperature or zero-point expansion of the lattice.", "lab_check": "For modes of heavier atoms, r²SCAN passed a check against 45 measured lines in semiconductors, with none in an oxide. It found no mode for one. Its harmonic values of the rest were 2.0% off on average and 9% at worst, and its changes between defects in one host were 8% off, with the right sign in 269 of the 270 that were over 3%. HSE06 was about 2% off, and PBEsol and RPBE 3 to 4% too low. Over both H and heavier atoms, 45 isotope shifts were 4.6% off. Most of the measured lines were read in abstracts, reviews and tables, and no mode in a gap of the host's bands was among them.", "known_error": "In 95 defects in oxides, nitrides and other crystals with wide gaps, a cell of about twice this size changed local modes by 0.5% on average and 2.6% at most, but for one that relaxed otherwise. A 2×2×2 k-mesh changed those of about 120 defects by 0.2% on average and 3% at most. Harder PAW files at 950 eV changed 115 defects' modes by 0.5% on average and 7% at most. Moving every atom changed three defects' by at most 0.2%. A mode near a band's edge can count as local in one cell and not in another, and one can be missed if it's weakly localised, above all in a gap, or if it lies mostly on a displaced neighbour. Under 1,000 cm⁻¹ HSE06's values, which come from its forces, are now and then rough. ", "definitions": "A local mode here lies outside the perfect crystal's phonon bands (over 1% above their top, or in a gap and 2.5% clear of them), and has at least 30% of its kinetic energy on the light atoms and their neighbours. The defect's other atoms may have modes of their own, which are given apart, and only where they were calculated and lie over 2% above the bands. The point group is that of the atoms within about 3 Å of the defect, to 0.05 Å. Modes that it makes degenerate are given as one, at their mean, since the cell's shape and its k-points can split them, and can lower the point group too. Wavenumbers are harmonic unless they're called anharmonic, and are for each element's commonest isotope. Whether a mode shows in infrared absorption or Raman scattering isn't calculated. A light atom's force constants and own wavenumbers are with every other atom held, along its three principal axes, and aren't lines of a spectrum. Its quartiles are those of the wavenumbers among which its kinetic energy along that axis is shared once all atoms move. Inside the host's bands these are rough, since they rest mostly on the perfect crystal's force constants, and are no sharp lines. A small v is a vacancy.", "structure_in_r²SCAN": {"shape": "One N lies on a 4-fold site of O, with 4 Zn at 1.94 to 1.96 Å.", "point_group": "Cs, but within 0.15 Å of C3v", "atoms_Å": {"N#1": "0.000 0.000 0.000", "Zn#2": "-1.624 0.868 0.603", "Zn#3": "0.018 0.038 -1.945", "Zn#4": "1.643 0.862 0.608", "Zn#5": "0.021 -1.838 0.693"}, "largest_force_left_eV/Å": 0.004}, "electrons_in_r²SCAN": {"net_spin_μB": 1, "moments_in_the_atoms'_spheres_μB": {"N#1": 0.41, "Zn#4": 0.05, "Zn#5": 0.06}, "least_gap_within_one_spin_at_the_k_point_eV": 0.49, "energies_of_other_net_spins_above_it_unrelaxed_eV": {"3 μB": 2.19}}, "top_of_the_host's_phonon_bands_in_r²SCAN": "584 cm⁻¹, from the force constants of a perfect cell of 140 sites. Those lack the long-range field of the longest longitudinal optical waves, which may lie higher, or in a gap. Without that field a gap among the optical bands can also close, and a mode in it then isn't listed.", "local_modes": "In r²SCAN none was found about N#1, whose motion is shared among the host's own modes, or only weakly localised.", "light_atoms_in_r²SCAN": [{"atom": "N#1", "neighbours_Å": {"Zn#2": 1.937, "Zn#3": 1.945, "Zn#4": 1.953, "Zn#5": 1.964}, "principal_axes": [{"axis": "0.62 -0.31 -0.72", "force_constant_eV/Å²": 13.9, "own_wavenumber_cm⁻¹": 519, "quartiles_cm⁻¹": [510, 570, 570]}, {"axis": "-0.67 0.27 -0.69", "force_constant_eV/Å²": 12.9, "own_wavenumber_cm⁻¹": 501, "quartiles_cm⁻¹": [460, 540, 560]}, {"axis": "-0.41 -0.91 0.04", "force_constant_eV/Å²": 11.2, "own_wavenumber_cm⁻¹": 466, "quartiles_cm⁻¹": [410, 480, 540]}]}], "own_wavenumber_of_N#1_along_its_stiffest_axis": {"by_method_cm⁻¹": {"r²SCAN": 519, "HSE06": 470, "PBEsol": 540, "RPBE": 543}, "methods'_range_as_%_of_their_mean": 14.0}, "bonds_by_method_Å": {"mean from N#1 to Zn#2, Zn#3, Zn#4 and Zn#5": {"r²SCAN": 1.95, "HSE06": 1.978, "PBEsol": 1.929, "RPBE": 1.932}}, "host_crystal": {"primitive_cell_Å": ["3.2354 0.0000 0.0000", "-1.6177 2.8020 0.0000", "0.0000 0.0000 5.2115"], "supercell_matrices": {"72 sites": [[-1, -3, -1], [1, 3, -1], [3, 0, -1]]}}, "run_times": ["r²SCAN relaxation, force constants and local modes, in VASP, in the small cell (72 atoms): 6,804 s on 16 vCPUs (AMD EPYC).", "HSE06 relaxation and displacements, in VASP, in the small cell (72 atoms): 4,000 s on 32 vCPUs (AMD EPYC).", "PBEsol relaxation and displacements, in VASP, in the small cell (72 atoms): 1,000 s on 16 vCPUs (AMD EPYC).", "RPBE relaxation and displacements, in VASP, in the small cell (72 atoms): 619 s on 16 vCPUs (Intel Xeon).", "r²SCAN single point at another spin, in VASP, in the small cell (72 atoms): 263 s on 16 vCPUs (AMD EPYC)."]}